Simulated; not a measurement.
{"material": "amorphous Si₆₇Y₂₆Ti₇ oxide", "family": "silicate, aluminate and oxynitride glasses", "design": {"Al": 0, "Mg": 0, "Sr": 0, "La": 0, "Y": 26, "Sc": 0, "Ta": 0, "Ti": 7, "nitrogen": 0}, "nominal_atomic_percent": {"Si": 23.34, "Y": 9.06, "Ti": 2.44, "O": 65.16}, "method": "One small cell of this glass, which a learned potential quenched from the melt. r²SCAN in the DFT code relaxed the atoms without spin, in a cell whose volume the potential had set, and HSE06 was run on the result. A gap lies between a cell's highest filled and lowest empty levels at Γ, so tail and defect states count. The formation energy is from the elements' crystals and O₂ and N₂ molecules, with no correction. The quench is many orders of magnitude faster than any real melt's, and the glass has no hydrogen or pores, so a deposited film may be denser or lighter. This composition may crystallise or unmix when it is really melted.", "check_against_measurements": "None of these values has been checked against measurements.", "atoms_in_the_cell": {"O": 54, "Si": 19, "Ti": 2, "Y": 8}, "shows_crystalline_order": false, "formation_energy_ev_per_atom": -3.152, "r2scan_gap_ev": 3.742, "hse06_gap_ev": 5.148, "relaxation": {"converged": true, "steps": 9, "energy_change_ev": -0.161, "largest_force_left_ev_per_angstrom": 0.044}, "structure_from_the_learned_potential": {"cubic_cell_side_angstrom": 10.613, "positions_angstrom": {"O": [[4.728, 2.913, 4.771], [0.649, 7.823, 10.3], [6.681, 3.52, 6.348], [1.491, 10.108, 9.61], [1.377, 3.44, 5.721], [0.486, 1.251, 1.402], [9.201, 7.956, 2.502], [4.012, 9.719, 10.58], [8.453, 6.57, 7.791], [0.247, 7.552, 4.579], [4.692, 8.623, 5.904], [6.872, 3.9, 3.726], [7.97, 4.317, 1.536], [9.373, 1.933, 10.182], [8.55, 1.996, 5.148], [0.436, 0.95, 6.423], [0.365, 5.695, 7.316], [8.567, 0.956, 1.929], [4.393, 2.901, 9.765], [5.207, 0.618, 6.15], [5.413, 5.554, 5.19], [9.289, 4.299, 8.949], [4.037, 6.319, 7.352], [0.628, 9.68, 2.967], [9.752, 9.958, 0.19], [3.326, 8.668, 8.373], [6.831, 9.2, 0.101], [5.545, 10.334, 1.969], [9.108, 4.391, 6.319], [4.538, 5.208, 2.584], [6.337, 9.792, 4.372], [7.115, 9.539, 6.999], [2.764, 0.469, 2.632], [1.996, 3.137, 8.768], [10.031, 4.722, 3.202], [0.667, 1.648, 3.883], [7.039, 3.077, 9.602], [9.797, 9.26, 8.375], [8.528, 2.124, 7.692], [2.741, 6.341, 9.471], [2.543, 5.941, 5.358], [3.931, 7.627, 3.574], [5.915, 0.826, 10.075], [5.736, 5.171, 0.241], [0.695, 5.46, 0.537], [3.971, 2.811, 7.199], [3.423, 0.73, 8.565], [2.823, 1.208, 5.369], [7.735, 6.845, 0.031], [2.747, 6.975, 1.337], [5.391, 7.406, 1.443], [5.412, 7.304, 9.358], [9.102, 9.635, 4.438], [5.773, 2.642, 1.342]], "Si": [[10.163, 8.646, 3.669], [0.135, 9.256, 9.697], [9.445, 5.343, 7.682], [9.678, 0.871, 0.737], [4.096, 6.712, 2.225], [3.356, 2.335, 8.687], [1.696, 6.612, 0.133], [8.208, 3.014, 6.331], [4.211, 1.866, 5.89], [5.893, 4.035, 5.006], [3.054, 9.974, 9.298], [8.562, 2.872, 9.178], [1.282, 1.853, 5.423], [3.918, 7.198, 8.677], [6.134, 6.716, 0.138], [5.9, 9.736, 5.943], [5.789, 2.394, 10.352], [1.187, 0.583, 2.718], [5.548, 10.141, 0.362]], "Ti": [[4.106, 6.797, 5.434], [6.127, 4.317, 1.872]], "Y": [[8.863, 2.933, 3.113], [0.397, 5.452, 4.951], [7.6, 9.625, 2.558], [2.327, 4.737, 7.394], [4.168, 9.881, 3.588], [9.408, 5.952, 1.38], [9.193, 0.005, 6.407], [7.779, 8.308, 8.825]]}}, "structure_relaxed_by_dft": {"cubic_cell_side_angstrom": 10.613, "positions_angstrom": {"O": [[4.678, 2.975, 4.793], [0.704, 7.846, 10.3], [6.67, 3.524, 6.336], [1.489, 10.175, 9.615], [1.363, 3.429, 5.727], [0.491, 1.293, 1.381], [9.184, 7.987, 2.473], [4.021, 9.703, 10.587], [8.471, 6.567, 7.787], [0.29, 7.524, 4.463], [4.669, 8.678, 5.9], [6.845, 3.926, 3.733], [7.934, 4.318, 1.538], [9.366, 1.886, 10.148], [8.557, 1.99, 5.146], [0.466, 0.927, 6.409], [0.363, 5.696, 7.308], [8.572, 0.943, 1.913], [4.376, 2.921, 9.749], [5.228, 0.655, 6.099], [5.446, 5.6, 5.223], [9.282, 4.289, 8.939], [4.014, 6.336, 7.357], [0.612, 9.701, 2.91], [9.778, 9.939, 0.214], [3.282, 8.65, 8.405], [6.848, 9.232, 0.094], [5.54, 10.315, 1.985], [9.107, 4.378, 6.306], [4.563, 5.222, 2.625], [6.365, 9.784, 4.385], [7.098, 9.561, 7.021], [2.766, 0.47, 2.587], [1.966, 3.084, 8.772], [9.988, 4.733, 3.223], [0.681, 1.63, 3.877], [7.041, 3.075, 9.616], [9.81, 9.238, 8.395], [8.505, 2.126, 7.681], [2.738, 6.304, 9.495], [2.605, 5.9, 5.323], [3.964, 7.652, 3.586], [5.877, 0.832, 10.097], [5.708, 5.143, 0.277], [0.691, 5.484, 0.569], [3.938, 2.804, 7.206], [3.461, 0.71, 8.556], [2.84, 1.197, 5.343], [7.724, 6.825, 10.608], [2.774, 6.967, 1.36], [5.431, 7.391, 1.461], [5.381, 7.289, 9.389], [9.15, 9.617, 4.456], [5.738, 2.628, 1.345]], "Si": [[10.181, 8.652, 3.624], [0.162, 9.266, 9.709], [9.442, 5.328, 7.67], [9.691, 0.858, 0.735], [4.127, 6.72, 2.247], [3.335, 2.314, 8.686], [1.712, 6.609, 0.164], [8.199, 3.012, 6.323], [4.202, 1.886, 5.89], [5.874, 4.058, 5.011], [3.057, 9.974, 9.314], [8.56, 2.861, 9.17], [1.294, 1.847, 5.405], [3.893, 7.184, 8.702], [6.127, 6.68, 0.142], [5.903, 9.753, 5.945], [5.769, 2.408, 10.349], [1.196, 0.599, 2.688], [5.55, 10.137, 0.376]], "Ti": [[4.114, 6.8, 5.441], [6.099, 4.29, 1.885]], "Y": [[8.832, 2.962, 3.103], [0.432, 5.448, 4.92], [7.608, 9.623, 2.569], [2.297, 4.718, 7.426], [4.152, 9.898, 3.607], [9.387, 5.957, 1.416], [9.227, 10.611, 6.396], [7.779, 8.297, 8.817]]}}, "run_times": ["a learned potential's quench at 7 K/ps in LAMMPS, 4 melts to a run, 4 runs (399 atoms): 3,159 to 3,366 s each on 4 vCPUs (AMD EPYC).", "a learned potential's quench of 6 small cells in LAMMPS (83 atoms): 234 s on 4 vCPUs (AMD EPYC).", "r²SCAN relaxation, 6 runs (78 to 83 atoms): 34 to 71 s each on 16 vCPUs (AMD EPYC, Intel Xeon).", "r²SCAN single point, 6 runs (78 to 83 atoms): 8 to 26 s each on 16 vCPUs (Intel Xeon).", "HSE06 single point, 6 runs (78 to 83 atoms): 13 to 39 s each on 16 vCPUs (AMD EPYC, Intel Xeon)."]}